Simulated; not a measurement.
{"title": "Diffusion of Ag through ordered Ta₄N₃, as an interstitial", "series": ["Ag in conducting nitrides, between the sites", "Guests in ordered Ta₄N₃, between the sites"], "method": "Plane-wave PAW DFT in our DFT code, in a neutral periodic cell of the ideal crystal, of fixed size, at 0 K, with no zero-point energy or spin–orbit coupling. The learned potentials PET-MAD-S 1.6 and PET-OMat-S 1.0 proposed starting structures, and give none of the values. r²SCAN relaxed them with quicker settings: a 2×2×2 k-mesh, a smearing of 0.2 eV, coarser grids, larger cores for a host's late metals, and plane waves that fade out around 390 eV. r²SCAN's energies are single points at those structures, on a 6×6×6 mesh (interpolated from a coarser one) with that cutoff at 510 eV and a search for lower electronic and magnetic states, and are extrapolated from a smearing of 0.1 eV to none. PBEsol, RPBE and optB86b-vdW gave single points on the coarse mesh, with spin only where r²SCAN has moments and with those structures stretched to each one's own lattice, and take r²SCAN's correction for the mesh. HSE06 did likewise at r²SCAN's lattice, for r²SCAN's lowest form and highest saddle alone, though a hybrid on so coarse a mesh is unreliable in a conductor. Tantalum has 13 valence electrons.", "search": "As the barrier was high, each potential first led a narrow search of its own. Since a low form had been set aside, a wider search let a displaced atom go about 6.1 Å from the guest, in place of 4.7. That one isn't kept. In the one that is, the potential found 40 forms and tried 180 paths between them. Over all the searches, r²SCAN made 101 relaxations, screened the saddles that could matter by single points, and made 52 climbing-image elastic bands, from bent starts. No saddle's vibrations were calculated. The search lets the guest push out a host atom that stays near, but adds no other defect to the ideal crystal. This is diffusion through the perfect lattice, while in a real film grain boundaries are often much faster.", "definitions": "The migration barrier is the highest saddle of the lowest path found on which the guest can travel without end, over the defect's lowest form. The highest saddle over the guest's own element is the solution energy plus the barrier. The guest comes from face-centred cubic Ag. A relaxation volume is by how much the defect would swell the crystal at a fixed shape (which the bulk modulus also assumes), and directions are on the conventional cell's three axes.", "known_errors": "Interstitials' barriers in compounds haven't been checked against measurements. In tests, a final mesh 1.6 times as dense moved 9 barriers by 0.01 eV on average (0.4% of their size, and 0.03 eV at most), and 21 vacancies' formation energies by 0.03 eV on average (1.4% of their size, and 0.13 eV at most). Cells of twice the size moved 14 barriers by 0.09 eV on average (3.0% of their size, and 0.39 eV at most), and 12 vacancies' formation energies by 0.07 eV on average (2.3% of their size, and 0.29 eV at most). VASP in our DFT code's place moved 7 barriers by 0.01 eV on average (0.3% of their size, and 0.02 eV at most), and 4 vacancies' formation energies by 0.01 eV on average (0.3% of their size, and 0.02 eV at most). The search can miss a lower path or form. Of 53 routes that a test searched again, twice as hard and with other potentials, 4 ended with a saddle or a resting form over 0.1 eV lower, and 2 with one that much higher, by up to 23% of the barrier. ", "host": {"name": "ordered Ta₄N₃", "structure": "Nb₄N₃ type, which is rock salt with ordered vacancies on a quarter of the nitrogen sites", "space_group": "I4/mmm (139)", "r²SCAN lattice constants, Å": [4.381, 4.381, 8.578], "r²SCAN bulk modulus, GPa": 324, "supercell": "112 sites, at least 12.26 Å from their images", "formation energy, eV per atom": {"r²SCAN": -1.06, "PBEsol": -1.1, "RPBE": -0.75, "optB86b-vdW": -1.09}, "r²SCAN mean Bader charges, e": {"Ta": 1.41, "N": -1.89}}, "values": {"migration barrier, eV": {"r²SCAN": 4.19, "PBEsol": 4.26, "RPBE": 3.95, "optB86b-vdW": 4.2, "HSE06": 4.28}, "solution energy, eV": {"r²SCAN": 7.01, "PBEsol": 6.46, "RPBE": 6.65, "optB86b-vdW": 6.43}, "highest saddle over the guest's own element, eV": {"r²SCAN": 11.2, "PBEsol": 10.72, "RPBE": 10.59, "optB86b-vdW": 10.63}, "directions": "That barrier is for travel within the (0 0 1) plane or any equivalent.", "migration barrier in all three dimensions (an upper bound), eV": {"r²SCAN": 4.66, "PBEsol": 5.01, "RPBE": 4.35, "optB86b-vdW": 4.84}, "agreement": "r²SCAN, PBEsol, RPBE and optB86b-vdW put the migration barrier from 3.95 to 4.26 eV, a spread of 7% of r²SCAN's value."}, "rates": {"about": "Each is log₁₀ of a rate in s⁻¹, as ν exp(−E/kT) with that functional's energy. ν is 3.7 THz, the frequency in a sine-shaped well of the limiting hop's r²SCAN height, length and mass. That leaves out the entropy and the number of equivalent hops, which can add two or more decades, and an error of 0.1 eV is 0.75 decades at 400 °C.", "one interstitial's passages over the highest saddle": {"100 °C": {"r²SCAN": -44.0, "PBEsol": -45.0, "RPBE": -40.7, "optB86b-vdW": -44.1}, "400 °C": {"r²SCAN": -18.8, "PBEsol": -19.3, "RPBE": -17.0, "optB86b-vdW": -18.8}, "800 °C": {"r²SCAN": -7.1, "PBEsol": -7.4, "RPBE": -6.0, "optB86b-vdW": -7.1}}}, "the lowest form, in r²SCAN": {"form": "The guest lies off the sites, 1.99 Å from the nearest.", "guest's nearest atoms' distances, Å": {"Ta": [2.42, 2.43, 2.48, 2.48, 2.48, 2.48], "N": [3.06, 3.06, 3.06, 3.07, 3.07, 3.07, 3.07, 3.07, 3.1, 3.1, 3.1, 3.1]}, "guest's Bader charge, e": -1.03, "guest's Bader volume, Å³": 16.3, "guest's moment, μB": 0.0, "relaxation volume, Å³": 17.2, "atoms around the guest (x y z from it, Å)": "Ta 0.01 -0.01 2.42; Ta 0.00 -0.01 -2.43; Ta 0.00 2.48 0.00; Ta -2.48 0.00 0.00; Ta 2.48 0.00 0.00; Ta 0.00 -2.48 0.00; N 0.00 2.19 2.14; N 0.00 2.20 -2.14; N -2.20 0.00 -2.13; N 2.20 0.00 -2.14; N -2.20 0.00 2.14; N 2.20 0.00 2.14; N 0.00 -2.21 2.13; N 0.00 -2.20 -2.14; N -2.19 2.19 0.00; N 2.19 2.19 0.00; N -2.19 -2.20 0.00; N 2.19 -2.20 0.00"}, "the highest saddle, in r²SCAN": {"on a hop in which": "the guest moves 3.17 Å", "guest's nearest atoms' distances, Å": {"Ta": [2.28, 2.3, 2.62, 2.65, 2.74, 2.79], "N": [2.56, 2.67, 2.74, 2.84]}, "guest's Bader charge, e": -0.75, "guest's Bader volume, Å³": 15.9, "guest's moment, μB": 0.0, "relaxation volume, Å³": 21.3, "atoms around the guest (x y z from it, Å)": "Ta -1.85 1.34 -0.09; Ta 1.61 -1.64 -0.09; N -1.10 0.99 2.09; Ta 1.23 0.99 2.09; Ta 1.19 0.98 -2.16; N -1.12 1.00 -2.21; N 1.29 -1.23 2.07; Ta -1.00 -1.27 2.22; Ta -0.99 -1.25 -2.29; N 1.29 -1.23 -2.20; Ta 1.14 3.10 -0.06; Ta -3.16 -1.23 -0.05; N -1.07 3.28 -0.05; Ta -1.05 -3.30 -0.05"}, "path": {"about": "Energies here are r²SCAN's with the quicker settings, over form A, which is the lowest with the final ones. These hops can be repeated without end, and each round advances the guest by 6.2 Å along [1 1 0] on average.", "forms": {"A": {"energy, eV": 0.0, "form": "The guest lies off the sites, 1.99 Å from the nearest."}, "B": {"energy, eV": 3.25, "form": "The guest lies off the sites, 1.92 Å from the nearest. Empty or shared site: N (3.0 Å from the guest). An atom of N (3.4 Å from the guest) lies off the sites, 1.88 Å from an atom of Ta."}, "C": {"energy, eV": 0.86, "form": "The guest lies off the sites, 1.94 Å from the nearest. Empty or shared site: N (3.2 Å from the guest). An atom of N (4.6 Å from the guest) lies off the sites, 2.14 Å from an atom of Ta."}, "D": {"energy, eV": 1.63, "form": "The guest lies off the sites, 1.99 Å from the nearest. Empty or shared site: N (3.2 Å from the guest). An atom of N (4.6 Å from the guest) lies off the sites, 2.14 Å from an atom of Ta."}, "E": {"energy, eV": 1.11, "form": "The guest is on a site of N, 0.09 Å from its centre. An atom of N (3.3 Å from the guest) lies off the sites, 2.12 Å from an atom of Ta."}}, "hops": [{"from": "A", "to": "B", "in which": "an atom of N moves 1.68 Å", "top, eV": 3.54}, {"from": "B", "to": "C", "in which": "an atom of N moves 1.89 Å", "top, eV": 4.05}, {"from": "C", "to": "D", "in which": "an atom of N moves 3.07 Å", "top, eV": 4.01}, {"from": "D", "to": "E", "in which": "the guest moves 3.17 Å", "top, eV": 4.27}, {"from": "E", "to": "D", "in which": "the guest moves 3.17 Å", "top, eV": 4.27}, {"from": "D", "to": "C", "in which": "an atom of N moves 3.07 Å", "top, eV": 4.01}, {"from": "C", "to": "B", "in which": "an atom of N moves 1.89 Å", "top, eV": 4.05}, {"from": "B", "to": "A", "in which": "an atom of N moves 1.68 Å", "top, eV": 3.54}]}, "notes_on_the_results": {"doubts": ["In r²SCAN this ideal crystal would gain by forming vacancies at any chemical potentials, so a real one probably differs from it, and nothing is given for an equilibrium."]}, "run_times": ["r²SCAN relaxation of the perfect supercell, in our DFT code (112 atoms): 73 s on 16 vCPUs (AMD EPYC).", "r²SCAN single points at the full cutoff, on the fine mesh with a search for lower electronic states, and on the coarse mesh, in our DFT code (112 atoms): 1,028 s on 16 vCPUs (AMD EPYC).", "single points in PBEsol, RPBE, optB86b-vdW, in our DFT code (112 atoms): 108 s on 8 vCPUs (AMD EPYC).", "relaxations of a reference crystal or molecule in each functional, in our DFT code, 8 runs (1 to 7 atoms): 5 to 128 s each on 8 vCPUs (AMD EPYC).", "a search for forms and paths with the learned potential PET-MAD-S 1.6, which only proposes structures, 2 runs (113 atoms): 2,400 to 2,858 s each on 8 vCPUs (Intel Xeon).", "a stretch of the search for the lowest path, which is many r²SCAN relaxations and elastic bands, in our DFT code, 13 runs (113 atoms): 702 to 4,234 s each on 16 vCPUs (AMD EPYC, Intel Xeon).", "a search for forms and paths with the learned potential PET-OMat-S 1.0, which only proposes structures (113 atoms): 2,273 s on 8 vCPUs (Intel Xeon).", "a stretch of the search for the lowest path, which is many r²SCAN relaxations and elastic bands, in our DFT code (113 atoms): 114 s on one H100.", "r²SCAN single points at the full cutoff, on the fine mesh with a search for lower electronic states, and on the coarse mesh, in our DFT code, 6 runs (113 atoms): 44 to 62 s each on one H100.", "single points in PBEsol, RPBE, optB86b-vdW, in our DFT code (113 atoms): 45 s on one H100.", "single points in HSE06, in our DFT code (113 atoms): 52 s on one H100."]}